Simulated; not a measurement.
{"material": "R-3c Ba₃W₂O₉(11-23) on F-43m ZnS(110)", "family": "junctions of semiconductors and insulators", "design": {"substrate": "ZnS", "film": "Ba3W2O9", "fit": 1}, "method": "One abrupt interface between two stoichiometric slabs in vacuum, at 0 K, with the film strained to the substrate. Indices are on the axes of each space group's standard setting. Each crystal was relaxed beforehand in r²SCAN+rVV10 in VASP. The learned potential PET-MAD ranked its faces and endings, and with D3 chose the arrangement, and but for magnetic metals and some other magnets set the film's thinning and inner displacements and each slab's far face, which DFT holds as they are. r²SCAN+rVV10 in our DFT code (PAW, 480 eV, dipole correction) relaxed up to 6 Å on each side of the interface, and the same atoms of each slab alone, for up to three pairs of endings. The values are those of the pair with the highest work of separation less the cost of its two cuts, which is the potential's less what the bare slabs gain in DFT. Band edges are those of the unstrained bulk crystals in HSE06, plus any spin–orbit shift from r²SCAN in VASP, lined up by the atoms' potentials in each slab's middle, and followed to the interface along any field there.", "check_against_measurements": {"summary": "The valence offsets were compared with published measurements on 103 pairs, whatever face was measured, and the conduction offsets on 40, many of them derived from measured gaps. They were 0.91 and 0.93 eV off (root mean square). Half of the valence offsets were within 0.38 eV, but 19 missed by over 1 eV, and the worst by 3.9 eV. Sorted afterwards, those with a face that is said to be made neutral by a partly filled plane, or with a warning of a field, did no better than predicting no change, and those with a gap of over 6 eV were about 1.2 eV off. The work and the dipole are unchecked. About a fifth of the library was added after this comparison: most of its magnets, ordered alloys and semimetals, every crystal of over 24 atoms, and those with Pr, Nd or a noble gas.", "properties": {"valence offset": {"bar": "missed, with a mean error in a change of 0.92 eV, against a bar of 0.35 and 1.76 for predicting no change", "least_change_taken_as_resolved": "0.95 eV"}, "conduction offset": {"bar": "missed, with a mean error in a change of 0.70 eV, against a bar of 0.35 and 1.42 for predicting no change", "least_change_taken_as_resolved": "0.95 eV"}}}, "known_limit": "Our DFT code often warns that a k-mesh, which is shifted off Γ, lacks the crystal's symmetry. For 107 bulk crystals with that warning, the HSE06 gaps were within 0.1 eV of VASP's. Its effect on the slabs is untested.", "warnings": ["Only those faces of Ba₃W₂O₉ that have small cells were tried, so it may have one of lower energy.", "Nothing tests how far the two crystals would react in time, or whether this interface could be grown. Other faces, endings or oxygen contents can give very different values."], "caution": "Some of these results are doubtful; see the notes after them.", "substrate": {"formula": "ZnS", "space_group": "F-43m", "lattice_lengths_A": [5.37, 5.37, 5.37], "face": "(110)", "cells_in_the_ending": 1, "outer_planes_before_relaxing": "ZnS, ZnS at 1.9 Å", "on_the_relaxed_bare_face": "each element's outermost atom lies at a depth of 0.0 Å for S and 0.6 Å for Zn", "hse06_gap_eV": 3.4, "r2scan_rvv10_gap_without_spin_orbit_coupling_eV": 2.7, "spin_orbit_coupling_included": true, "bare_ionisation_energy_eV": 6.79, "bare_electron_affinity_eV": 3.39}, "film": {"formula": "Ba3W2O9", "space_group": "R-3c", "lattice_lengths_A": [10.1, 10.1, 13.839], "face": "(11-23)", "cells_in_the_ending": 1, "outer_planes_before_relaxing": "O, WO₅ at 0.7 Å, Ba₃WO₃ at 1.8 Å, Ba₃WO₃ at 2.3 Å (the cut goes through a plane of WO₆, and leaves it partly filled, with O)", "on_the_relaxed_bare_face": "each element's outermost atom lies at a depth of 0.0 Å for O, 1.1 Å for W and 1.5 Å for Ba", "note": "The lattice lengths are the unstrained crystal's, and the bare levels the strained film's.", "hse06_gap_eV": 4.92, "r2scan_rvv10_gap_without_spin_orbit_coupling_eV": 3.89, "spin_orbit_coupling_included": true, "bare_ionisation_energy_eV": 7.36, "bare_electron_affinity_eV": 2.43}, "fit": "1 cell of Ba₃W₂O₉(11-23) on 6 of ZnS(110), with [01-1-1] along [1-10], in 122.4 Å² and 288 atoms; the film is strained by +3.2% and −0.9% in the plane and −0.7% along its normal", "values": {"valence_offset_eV": -2.14, "conduction_offset_eV": -0.62, "work_of_separation_J_per_m2": 0.57, "shortest_distance_across_A": 1.98, "interface_dipole_eV": -1.57, "alignment": "staggered (type II), with the lower conduction edge in Ba₃W₂O₉ and the higher valence edge in ZnS"}, "standard_errors": {}, "definitions": {"valence_offset_eV": "The film's valence edge less the substrate's.", "conduction_offset_eV": "The film's conduction edge less the substrate's.", "work_of_separation_J_per_m2": "The energy to part the interface into two relaxed slabs, with the film still strained.", "shortest_distance_across_A": "The shortest distance between an atom of the substrate and one of the film.", "interface_dipole_eV": "How far joining raises the film's levels against the substrate's, from where a common vacuum level puts them."}, "search": ["the learned potential PET-MAD, with D3's dispersion, relaxed 32 placings, and has a work of separation of 0.62 J/m² for this one", "ZnS ends, before relaxing and in one cell of its face, in ZnS, ZnS at 1.9 Å", "Ba₃W₂O₉ ends, before relaxing and in one cell of its face, in O, WO₅ at 0.7 Å, Ba₃WO₃ at 1.8 Å, Ba₃WO₃ at 2.3 Å (the cut goes through a plane of WO₆, and leaves it partly filled, with O)"], "other_endings": [], "bonding": "shortest distance across 1.98 Å (O–Zn, the film's atom first); contacts within 1.17 times their covalent radii and 0.7 Å of both atoms' shortest: O–Zn 4.1 per nm² at 1.98–2.06 Å, W–S 0.8 per nm² at 2.98 Å, Ba–S 5.7 per nm² at 3.11–3.69 Å", "structure": {"cell_A": [[7.595, 0.0, 0.0], [0.0, 16.111, 0.0], [0.0, 0.0, 53.76]], "symbols": "Zn S Zn S Zn S Zn S Zn S Zn S Zn S Zn S Zn S Zn S Zn S Zn S Zn S Zn S Zn S Zn S Zn S Zn S Zn S Zn S Zn S Zn S Zn S Zn S Zn S Zn S Zn S Zn S Zn S Zn S Zn S Zn S Zn S Zn S Zn S Zn S Zn S Zn S Zn S Zn S Zn S Zn S Zn S Zn S Zn S Zn S Zn S Zn S Zn S Zn S Zn S Zn S Zn S Zn S Zn S Zn S Zn S Zn S Zn S Zn S O W O O O O O Ba O Ba Ba W O O O O W Ba Ba O Ba O O O O O O W W O O O O O O Ba O Ba Ba W O O O O W Ba Ba O Ba O O O O O O W W O O O O O O Ba O Ba Ba W O O O O W Ba Ba O Ba O O O O O O W W O O O O O O Ba O Ba Ba W O O O O W Ba Ba O Ba O O O O O O W W O O O O O O Ba O Ba Ba W O O O O W Ba Ba O Ba O O O O O O W W O O O O O O Ba O Ba Ba W O O O O W Ba Ba O Ba O O O O O W O", "substrate_atoms": 120, "positions_from_the_learned_potential_A": [[1.9, 3.07, 7.45], [3.8, 4.12, 6.89], [0.0, 16.11, 8.83], [1.9, 1.34, 8.93], [1.9, 2.7, 10.83], [0.0, 4.05, 10.78], [3.8, 5.37, 12.7], [1.9, 1.34, 12.7], [1.9, 2.69, 14.6], [3.8, 4.03, 14.6], [0.0, 0.0, 16.5], [1.9, 1.34, 16.5], [1.9, 2.69, 18.4], [0.0, 4.03, 18.4], [7.59, 0.04, 20.27], [1.91, 1.37, 20.34], [1.93, 2.63, 22.35], [0.04, 4.03, 22.19], [0.16, 15.98, 23.75], [1.93, 1.27, 24.24], [1.9, 8.44, 7.45], [3.8, 9.49, 6.89], [0.0, 5.37, 8.83], [1.9, 6.71, 8.93], [1.9, 8.07, 10.83], [0.0, 9.42, 10.78], [3.8, 10.74, 12.7], [1.9, 6.71, 12.7], [1.9, 8.06, 14.6], [3.8, 9.4, 14.6], [0.0, 5.37, 16.5], [1.9, 6.71, 16.5], [1.9, 8.06, 18.4], [0.0, 9.4, 18.4], [0.01, 5.39, 20.28], [1.9, 6.75, 20.34], [1.85, 8.12, 22.28], [7.56, 9.48, 22.24], [7.57, 5.78, 23.59], [1.8, 6.9, 24.26], [1.9, 13.81, 7.45], [3.8, 14.86, 6.89], [0.0, 10.74, 8.83], [1.9, 12.08, 8.93], [1.9, 13.44, 10.83], [0.0, 14.79, 10.78], [3.8, 16.11, 12.7], [1.9, 12.08, 12.7], [1.9, 13.43, 14.6], [3.8, 14.77, 14.6], [0.0, 10.74, 16.5], [1.9, 12.08, 16.5], [1.9, 13.43, 18.4], [0.0, 14.77, 18.4], [7.59, 10.74, 20.31], [1.92, 12.03, 20.23], [1.97, 13.4, 22.1], [0.02, 14.61, 21.96], [0.09, 10.91, 24.1], [1.9, 12.3, 24.06], [5.69, 3.07, 7.45], [7.59, 4.12, 6.89], [3.8, 16.11, 8.83], [5.7, 1.34, 8.93], [5.7, 2.7, 10.83], [3.8, 4.05, 10.78], [0.0, 5.37, 12.7], [5.7, 1.34, 12.7], [5.7, 2.69, 14.6], [0.0, 4.03, 14.6], [3.8, 0.0, 16.5], [5.7, 1.34, 16.5], [5.7, 2.69, 18.4], [3.8, 4.03, 18.4], [3.82, 0.02, 20.27], [5.7, 1.39, 20.27], [5.7, 2.69, 22.23], [3.79, 4.05, 22.31], [3.87, 0.12, 23.82], [5.9, 1.21, 23.91], [5.69, 8.44, 7.45], [7.59, 9.49, 6.89], [3.8, 5.37, 8.83], [5.7, 6.71, 8.93], [5.7, 8.07, 10.83], [3.8, 9.42, 10.78], [0.0, 10.74, 12.7], [5.7, 6.71, 12.7], [5.7, 8.06, 14.6], [0.0, 9.4, 14.6], [3.8, 5.37, 16.5], [5.7, 6.71, 16.5], [5.7, 8.06, 18.4], [3.8, 9.4, 18.4], [3.79, 5.35, 20.35], [5.69, 6.72, 20.31], [5.66, 8.15, 22.19], [3.75, 9.45, 22.3], [3.71, 5.64, 24.02], [5.68, 6.85, 24.09], [5.69, 13.81, 7.45], [7.59, 14.86, 6.89], [3.8, 10.74, 8.83], [5.7, 12.08, 8.93], [5.7, 13.44, 10.83], [3.8, 14.79, 10.78], [0.0, 16.11, 12.7], [5.7, 12.08, 12.7], [5.7, 13.43, 14.6], [0.0, 14.77, 14.6], [3.8, 10.74, 16.5], [5.7, 12.08, 16.5], [5.7, 13.43, 18.4], [3.8, 14.77, 18.4], [3.8, 10.71, 20.34], [5.68, 12.05, 20.29], [5.7, 13.29, 22.28], [3.86, 14.72, 22.07], [3.64, 10.81, 24.22], [5.63, 12.05, 24.3], [4.07, 16.04, 46.87], [2.73, 15.64, 45.79], [2.43, 13.89, 45.73], [1.28, 0.54, 46.03], [3.53, 11.13, 45.7], [4.74, 8.39, 45.51], [7.22, 3.01, 45.27], [6.2, 0.76, 45.43], [4.81, 4.19, 44.96], [3.35, 6.31, 44.34], [1.09, 11.73, 44.6], [4.11, 9.82, 44.63], [6.96, 14.33, 44.52], [2.22, 9.11, 44.43], [0.25, 5.54, 44.65], [3.42, 16.09, 44.2], [6.47, 4.38, 44.21], [6.96, 7.93, 43.83], [1.8, 2.51, 43.95], [5.7, 10.58, 44.09], [4.49, 13.22, 43.86], [3.19, 10.98, 43.0], [4.17, 8.63, 42.86], [5.74, 5.83, 43.12], [7.02, 3.42, 42.73], [1.62, 13.84, 42.85], [0.5, 0.32, 43.0], [0.0, 14.68, 42.86], [2.28, 9.23, 42.36], [1.76, 7.48, 42.31], [0.69, 10.12, 42.41], [2.92, 4.62, 42.28], [4.18, 2.08, 42.19], [6.72, 12.95, 42.19], [5.72, 15.28, 42.26], [5.36, 10.59, 41.23], [4.21, 13.32, 41.18], [2.83, 15.99, 41.1], [0.34, 5.23, 41.11], [3.65, 3.41, 41.11], [6.64, 7.94, 41.1], [1.75, 2.55, 41.03], [0.12, 14.84, 40.78], [2.84, 9.53, 40.67], [5.78, 14.04, 40.65], [6.62, 1.46, 40.79], [1.44, 12.19, 40.59], [5.2, 4.18, 40.58], [4.13, 6.82, 40.59], [2.71, 4.44, 39.54], [3.75, 2.1, 39.52], [5.25, 15.36, 39.54], [6.45, 12.79, 39.51], [1.28, 7.36, 39.42], [0.12, 9.95, 39.44], [7.26, 8.2, 39.42], [1.82, 2.68, 38.95], [1.36, 0.93, 38.93], [0.21, 3.52, 38.95], [2.63, 14.2, 38.86], [3.83, 11.63, 38.84], [6.36, 6.43, 38.83], [5.33, 8.77, 38.85], [5.0, 4.02, 37.79], [3.84, 6.75, 37.81], [2.49, 9.44, 37.76], [0.02, 14.74, 37.78], [3.31, 12.95, 37.72], [6.28, 1.34, 37.72], [1.4, 12.12, 37.64], [7.33, 8.27, 37.35], [2.45, 2.94, 37.27], [5.42, 7.44, 37.27], [6.25, 10.95, 37.23], [1.12, 5.65, 37.21], [4.89, 13.65, 37.18], [3.74, 0.27, 37.21], [2.37, 13.96, 36.16], [3.41, 11.62, 36.14], [4.91, 8.76, 36.15], [6.1, 6.2, 36.13], [0.93, 0.77, 36.04], [7.37, 3.35, 36.06], [6.92, 1.6, 36.04], [1.47, 12.2, 35.57], [1.01, 10.45, 35.55], [7.45, 13.04, 35.56], [2.28, 7.61, 35.47], [3.48, 5.04, 35.46], [6.02, 15.95, 35.45], [4.98, 2.18, 35.47], [4.65, 13.54, 34.41], [3.49, 0.16, 34.43], [2.14, 2.85, 34.38], [7.27, 8.15, 34.4], [2.97, 6.36, 34.34], [5.94, 10.86, 34.33], [1.05, 5.53, 34.26], [6.99, 1.68, 33.96], [2.11, 12.45, 33.89], [5.07, 0.85, 33.89], [5.9, 4.36, 33.85], [0.78, 15.17, 33.83], [4.55, 7.06, 33.8], [3.39, 9.79, 33.82], [2.02, 7.37, 32.77], [3.06, 5.03, 32.76], [4.56, 2.17, 32.77], [5.76, 15.72, 32.75], [0.59, 10.28, 32.66], [7.03, 12.87, 32.68], [6.57, 11.12, 32.65], [1.12, 5.61, 32.19], [0.66, 3.86, 32.17], [7.11, 6.45, 32.18], [1.93, 1.01, 32.09], [3.14, 14.56, 32.08], [5.67, 9.36, 32.07], [4.64, 11.7, 32.08], [4.34, 6.94, 31.1], [3.13, 9.63, 30.98], [1.78, 12.4, 31.01], [6.92, 1.61, 31.04], [2.6, 15.89, 30.96], [5.54, 4.3, 30.98], [0.76, 14.93, 30.93], [6.64, 11.2, 30.56], [1.76, 5.93, 30.51], [4.7, 10.38, 30.5], [5.51, 13.94, 30.56], [0.38, 8.6, 30.41], [4.14, 0.53, 30.4], [3.05, 3.21, 30.49], [1.56, 0.79, 29.49], [2.71, 14.61, 29.31], [4.19, 11.71, 29.38], [5.37, 9.16, 29.32], [0.12, 3.69, 29.25], [6.63, 6.31, 29.35], [6.14, 4.56, 29.29], [0.71, 15.14, 28.86], [0.38, 13.34, 28.67], [6.68, 15.85, 29.1], [1.59, 10.59, 28.37], [2.87, 8.01, 27.66], [5.16, 2.88, 28.7], [4.22, 5.25, 28.75], [3.53, 0.69, 27.63], [2.63, 3.31, 27.66], [1.45, 5.86, 27.75], [6.55, 11.18, 27.7], [1.77, 9.38, 27.06], [5.4, 13.42, 27.31], [0.32, 8.27, 27.62], [6.18, 4.68, 27.21], [1.2, 15.59, 27.19], [4.26, 3.95, 27.11], [5.32, 7.38, 27.16], [7.32, 2.09, 26.85], [3.2, 10.13, 26.07], [2.7, 12.87, 27.03], [0.53, 10.08, 25.83], [3.7, 5.27, 26.0], [4.75, 2.59, 26.11], [7.24, 14.5, 25.04], [5.86, 16.1, 26.75], [5.7, 14.55, 25.94], [4.03, 14.8, 25.27]], "relaxed_positions_A": [[1.9, 3.07, 7.45], [3.8, 4.12, 6.89], [0.0, 16.11, 8.83], [1.9, 1.34, 8.93], [1.9, 2.7, 10.83], [0.0, 4.05, 10.78], [3.8, 5.37, 12.7], [1.9, 1.34, 12.7], [1.9, 2.69, 14.6], [3.8, 4.03, 14.6], [0.0, 0.0, 16.5], [1.9, 1.34, 16.5], [1.9, 2.69, 18.4], [0.0, 4.03, 18.4], [7.59, 0.04, 20.25], [1.91, 1.37, 20.35], [1.93, 2.62, 22.35], [0.03, 4.02, 22.2], [0.16, 15.98, 23.76], [1.92, 1.28, 24.27], [1.9, 8.44, 7.45], [3.8, 9.49, 6.89], [0.0, 5.37, 8.83], [1.9, 6.71, 8.93], [1.9, 8.07, 10.83], [0.0, 9.42, 10.78], [3.8, 10.74, 12.7], [1.9, 6.71, 12.7], [1.9, 8.06, 14.6], [3.8, 9.4, 14.6], [0.0, 5.37, 16.5], [1.9, 6.71, 16.5], [1.9, 8.06, 18.4], [0.0, 9.4, 18.4], [0.01, 5.39, 20.27], [1.9, 6.74, 20.35], [1.85, 8.12, 22.27], [7.56, 9.48, 22.25], [7.57, 5.79, 23.58], [1.78, 6.91, 24.27], [1.9, 13.81, 7.45], [3.8, 14.86, 6.89], [0.0, 10.74, 8.83], [1.9, 12.08, 8.93], [1.9, 13.44, 10.83], [0.0, 14.79, 10.78], [3.8, 16.11, 12.7], [1.9, 12.08, 12.7], [1.9, 13.43, 14.6], [3.8, 14.77, 14.6], [0.0, 10.74, 16.5], [1.9, 12.08, 16.5], [1.9, 13.43, 18.4], [0.0, 14.77, 18.4], [7.59, 10.75, 20.3], [1.91, 12.03, 20.24], [1.97, 13.4, 22.1], [0.02, 14.62, 21.97], [0.09, 10.9, 24.1], [1.89, 12.3, 24.08], [5.69, 3.07, 7.45], [7.59, 4.12, 6.89], [3.8, 16.11, 8.83], [5.7, 1.34, 8.93], [5.7, 2.7, 10.83], [3.8, 4.05, 10.78], [0.0, 5.37, 12.7], [5.7, 1.34, 12.7], [5.7, 2.69, 14.6], [0.0, 4.03, 14.6], [3.8, 0.0, 16.5], [5.7, 1.34, 16.5], [5.7, 2.69, 18.4], [3.8, 4.03, 18.4], [3.81, 0.02, 20.26], [5.7, 1.38, 20.28], [5.7, 2.69, 22.22], [3.79, 4.05, 22.31], [3.85, 0.1, 23.82], [5.88, 1.21, 23.93], [5.69, 8.44, 7.45], [7.59, 9.49, 6.89], [3.8, 5.37, 8.83], [5.7, 6.71, 8.93], [5.7, 8.07, 10.83], [3.8, 9.42, 10.78], [0.0, 10.74, 12.7], [5.7, 6.71, 12.7], [5.7, 8.06, 14.6], [0.0, 9.4, 14.6], [3.8, 5.37, 16.5], [5.7, 6.71, 16.5], [5.7, 8.06, 18.4], [3.8, 9.4, 18.4], [3.78, 5.35, 20.34], [5.69, 6.73, 20.33], [5.66, 8.16, 22.19], [3.75, 9.45, 22.31], [3.71, 5.66, 23.98], [5.67, 6.86, 24.1], [5.69, 13.81, 7.45], [7.59, 14.86, 6.89], [3.8, 10.74, 8.83], [5.7, 12.08, 8.93], [5.7, 13.44, 10.83], [3.8, 14.79, 10.78], [0.0, 16.11, 12.7], [5.7, 12.08, 12.7], [5.7, 13.43, 14.6], [0.0, 14.77, 14.6], [3.8, 10.74, 16.5], [5.7, 12.08, 16.5], [5.7, 13.43, 18.4], [3.8, 14.77, 18.4], [3.8, 10.71, 20.33], [5.68, 12.05, 20.31], [5.71, 13.3, 22.3], [3.86, 14.72, 22.08], [3.63, 10.81, 24.22], [5.63, 12.06, 24.34], [4.08, 16.05, 46.86], [2.74, 15.65, 45.78], [2.44, 13.89, 45.72], [1.28, 0.55, 46.01], [3.54, 11.13, 45.68], [4.74, 8.4, 45.5], [7.23, 3.02, 45.26], [6.21, 0.77, 45.42], [4.82, 4.19, 44.94], [3.36, 6.32, 44.32], [1.1, 11.73, 44.59], [4.12, 9.83, 44.62], [6.97, 14.34, 44.51], [2.23, 9.12, 44.42], [0.26, 5.54, 44.63], [3.43, 16.1, 44.19], [6.47, 4.39, 44.19], [6.97, 7.93, 43.82], [1.81, 2.51, 43.94], [5.71, 10.59, 44.07], [4.5, 13.22, 43.85], [3.2, 10.98, 42.99], [4.18, 8.64, 42.84], [5.75, 5.84, 43.1], [7.02, 3.43, 42.72], [1.63, 13.84, 42.84], [0.51, 0.33, 42.99], [0.01, 14.69, 42.84], [2.28, 9.23, 42.35], [1.77, 7.49, 42.29], [0.7, 10.13, 42.39], [2.93, 4.63, 42.27], [4.19, 2.09, 42.18], [6.73, 12.95, 42.18], [5.73, 15.28, 42.24], [5.37, 10.59, 41.21], [4.22, 13.32, 41.17], [2.84, 15.99, 41.09], [0.35, 5.23, 41.09], [3.66, 3.42, 41.1], [6.65, 7.95, 41.08], [1.76, 2.56, 41.01], [0.13, 14.85, 40.76], [2.85, 9.54, 40.65], [5.79, 14.04, 40.63], [6.63, 1.46, 40.78], [1.45, 12.19, 40.57], [5.21, 4.19, 40.56], [4.14, 6.83, 40.57], [2.72, 4.45, 39.52], [3.76, 2.11, 39.51], [5.26, 15.36, 39.52], [6.46, 12.79, 39.5], [1.29, 7.36, 39.41], [0.13, 9.95, 39.43], [7.27, 8.2, 39.41], [1.82, 2.69, 38.94], [1.37, 0.94, 38.92], [0.21, 3.53, 38.93], [2.64, 14.2, 38.84], [3.84, 11.64, 38.83], [6.37, 6.44, 38.82], [5.34, 8.78, 38.83], [5.0, 4.02, 37.78], [3.85, 6.76, 37.8], [2.5, 9.45, 37.75], [0.03, 14.75, 37.77], [3.32, 12.96, 37.7], [6.29, 1.35, 37.7], [1.41, 12.13, 37.63], [7.34, 8.28, 37.33], [2.46, 2.94, 37.26], [5.43, 7.45, 37.25], [6.26, 10.96, 37.22], [1.13, 5.66, 37.2], [4.9, 13.66, 37.17], [3.75, 0.28, 37.19], [2.38, 13.97, 36.14], [3.42, 11.63, 36.12], [4.92, 8.77, 36.14], [6.11, 6.2, 36.11], [0.94, 0.77, 36.03], [7.38, 3.36, 36.05], [6.92, 1.61, 36.02], [1.48, 12.21, 35.55], [1.02, 10.46, 35.54], [7.46, 13.05, 35.55], [2.29, 7.61, 35.46], [3.49, 5.05, 35.45], [6.03, 15.96, 35.44], [4.99, 2.19, 35.45], [4.66, 13.54, 34.39], [3.5, 0.16, 34.41], [2.15, 2.86, 34.37], [7.28, 8.16, 34.39], [2.97, 6.37, 34.32], [5.94, 10.87, 34.32], [1.06, 5.54, 34.25], [7.0, 1.69, 33.95], [2.11, 12.46, 33.88], [5.08, 0.85, 33.87], [5.91, 4.37, 33.84], [0.78, 15.18, 33.81], [4.56, 7.07, 33.78], [3.4, 9.8, 33.81], [2.03, 7.38, 32.76], [3.07, 5.04, 32.74], [4.57, 2.18, 32.75], [5.76, 15.72, 32.73], [0.59, 10.29, 32.64], [7.03, 12.88, 32.66], [6.58, 11.13, 32.64], [1.13, 5.62, 32.17], [0.67, 3.87, 32.15], [7.12, 6.46, 32.16], [1.94, 1.02, 32.08], [3.14, 14.57, 32.06], [5.68, 9.37, 32.05], [4.65, 11.71, 32.07], [4.36, 6.94, 31.06], [3.14, 9.64, 30.97], [1.77, 12.4, 30.97], [6.92, 1.61, 31.0], [2.62, 15.89, 30.94], [5.55, 4.32, 31.0], [0.77, 14.94, 30.93], [6.64, 11.21, 30.55], [1.76, 5.94, 30.49], [4.7, 10.4, 30.48], [5.51, 13.94, 30.5], [0.4, 8.6, 30.38], [4.15, 0.53, 30.39], [3.04, 3.22, 30.45], [1.57, 0.8, 29.47], [2.71, 14.61, 29.3], [4.17, 11.72, 29.37], [5.37, 9.17, 29.31], [0.15, 3.7, 29.26], [6.62, 6.32, 29.35], [6.16, 4.55, 29.3], [0.72, 15.14, 28.85], [0.38, 13.35, 28.68], [6.69, 15.85, 29.1], [1.59, 10.6, 28.41], [2.85, 8.01, 27.7], [5.18, 2.89, 28.73], [4.22, 5.26, 28.75], [3.51, 0.72, 27.55], [2.64, 3.32, 27.68], [1.42, 5.87, 27.71], [6.56, 11.19, 27.66], [1.79, 9.4, 27.08], [5.4, 13.45, 27.35], [0.31, 8.3, 27.64], [6.19, 4.7, 27.22], [1.19, 15.58, 27.18], [4.26, 4.0, 27.12], [5.32, 7.41, 27.15], [7.33, 2.12, 26.79], [3.23, 10.14, 26.11], [2.71, 12.88, 27.02], [0.55, 10.09, 25.85], [3.69, 5.28, 25.99], [4.77, 2.63, 26.14], [7.23, 14.51, 25.06], [5.86, 16.12, 26.77], [5.7, 14.57, 25.96], [4.01, 14.81, 25.32]], "largest_force_eV_per_A": 0.062}, "notes_on_the_results": {"warnings": ["Ba₃W₂O₉'s bare levels, and so the dipole, are those of its partly filled plane, and may be far from a real surface's. So may the line-up, where the crystals hardly bond.", "The joined cell has rearranged, moving an atom of O in Ba₃W₂O₉ by 1.5 Å, and another search could end elsewhere."]}, "run_times": ["structure search with the learned potential PET-MAD and D3 (288 atoms): 659 s on 16 vCPUs (Intel Xeon).", "r²SCAN+rVV10 potentials and edges of a bulk crystal in our DFT code, 2 runs (2 to 28 atoms): 4 to 11 s each on 16 vCPUs (AMD EPYC, Intel Xeon).", "HSE06 band edges of a bulk crystal in our DFT code (2 atoms): 9 s on 16 vCPUs (Intel Xeon).", "HSE06 band edges of a bulk crystal in our DFT code (28 atoms): 9 s on 60 vCPUs (AMD EPYC).", "r²SCAN+rVV10 relaxation of a slab in our DFT code, 3 runs (120 to 288 atoms): 69 to 1,907 s each on 16 vCPUs (Intel Xeon).", "r²SCAN+rVV10 single point of a slab in our DFT code (288 atoms): 733 s on 60 vCPUs (Intel Xeon).", "r²SCAN+rVV10 single point of a slab in our DFT code, 2 runs (120 to 168 atoms): 159 to 180 s each on 16 vCPUs (Intel Xeon)."]}